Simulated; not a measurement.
{"formula": "FrRbAg2Te2", "space_group": "P-3m1", "property": "orbital make-up of the electronic states", "method": {"name": "r²SCAN+rVV10, with Löwdin's projections of the states", "program": "our DFT code", "known_error": "In our tests on 61 crystals, our DFT code and VASP agreed within 0.05 eV on a centre and 1 point on a share nine times in ten, but another choice of orbitals often changes a share by 10 to 60% of itself, and typically moves a centre by 0.1 eV, or by 0.3 for an early metal's d and 0.7 for a metal's p."}, "notes": ["Our DFT code projects the states on free atoms' orbitals, made orthogonal by Löwdin's method, and our own script averages over energy, so counts and shares are approximate.", "A shell's centre is the mean energy of the middle 80% of its filled states, over all its element's atoms, and its marks are the means around their 10% and 90% points. Its count includes its share of the bonds, so a formally empty shell has one too.", "Energies are from the valence-band top, and states are counted down to −12 eV, or −17 for Rb 4p, Te 5s and Te 5p. A shell may have gaps between its marks, so its centre is a mean and needn't be a level. Weight in a distant band can pull a mark far out, and the centre too.", "The shares of the highest filled and the lowest empty state are means over any states that are degenerate with them. Those within 0.3 eV can differ, since a flatter band nearby can outweigh that state.", "These states are calculated without spin–orbit coupling, which would split Rb 4p and Te 5p.", "The remaining notes are on the crystal's structure and ground state.", "Nearly all the compounds of Fr from which the hull is built are copies of like elements' compounds, so a missing competing phase is likelier than usual.", "r²SCAN+rVV10 puts Cu's and Ag's filled d levels too high, so such a compound's gap is typically 0.6 to 1.1 eV too narrow, and can close.", "With spin–orbit coupling a gap in r²SCAN+rVV10 is usually too narrow, so it needn't be nearer the real one than the gap without."], "caution": "Some of these results are doubtful; see the notes after them.", "structure": {"cell": {"a": 4.807, "c": 10.685}, "sites": [["Fr", "1a", 0, 0, 0], ["Rb", "1b", 0, 0, 0.5], ["Ag", "2d", "1/3", "2/3", 0.266], ["Te", "2d", "1/3", "2/3", 0.7343]], "relaxed_in": "r²SCAN+rVV10", "starting_structure": "a guess, made by putting other elements into another crystal's structure, with its cell estimated from like compounds, by learned potentials and a fit to DFT's volumes"}, "values": {"filled_shells": {"Rb 4p": {"electrons_per_atom": 6.0, "centre_eV": -11.51, "lower_mark_eV": -11.7, "upper_mark_eV": -11.0}, "Ag 4d": {"electrons_per_atom": 9.9, "centre_eV": -4.23, "lower_mark_eV": -4.8, "upper_mark_eV": -3.1}, "Te 5s": {"electrons_per_atom": 1.8, "centre_eV": -10.86, "lower_mark_eV": -11.5, "upper_mark_eV": -8.7}, "Te 5p": {"electrons_per_atom": 5.0, "centre_eV": -2.14, "lower_mark_eV": -4.7, "upper_mark_eV": -0.9}}, "shares_within_0.3_eV_of_the_valence_band_top_percent": {"Te 5p": 75, "Ag 4d": 20, "the rest": 5}, "shares_within_0.3_eV_of_the_conduction_band_bottom_percent": {"Te 5s": 27, "Te 5p": 8, "Ag 4d": 3, "the rest": 63}, "shares_of_the_highest_filled_state_percent": {"Te 5p": 76, "Ag 4d": 20, "the rest": 4}, "shares_of_the_lowest_empty_state_percent": {"Te 5s": 31, "Ag 4d": 2, "the rest": 67}}, "ground_state": {"method": "r²SCAN+rVV10", "program": "our DFT code", "energy_above_hull_meV_per_atom": 0, "magnetic_order": "none"}, "notes_on_the_results": {"notes": ["The highest energy at which Rb 4p holds most of the states is −11.40 eV, and the next band begins 0.10 eV above that.", "At the conduction-band bottom the band is so light that few k-points lie near it, so the shares within 0.3 eV of it may be off by 10 points.", "The rest of the states lies in shells that aren't named, such as most elements' outer s, or in no orbital, as between the atoms. At the conduction-band bottom it is so large that the named shells are a poor description. Most metals' empty p shells aren't projected on, so their neighbours' counts and shares take in part of that weight."]}, "run_times": {"this_property": ["Our DFT code, r²SCAN+rVV10 single point with density of states (6 atoms, 147 k-points, 1,014-point k-mesh for the density of states): 20 s on 16 vCPUs (Intel Xeon)."]}}